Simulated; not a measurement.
{"formula": "AuRh2S4", "space_group": "Fd-3m", "property": "Bader charges", "method": {"name": "r²SCAN, with Bader's analysis of the density", "program": "our DFT code", "known_error": "In our tests on over 100 crystals, our DFT code's and VASP's mean charges of an element differed by 0.01 e in the median, and by about 0.3 e at most, in perchlorates, where our DFT code's match a calculation with all the electrons."}, "notes": ["A Bader charge is not an oxidation state: in a salt it's usually smaller, and in an alloy it also counts how the atoms share the space.", "Our own script averages the atoms' charges, and gives any maximum of the density on a bond between two like atoms of a non-metal or metalloid to those atoms.", "Electrons between the atoms, as in an electride, count as an atom's unless the density has a maximum there.", "The values leave out spin–orbit coupling."], "structure": {"origin_choice": 2, "cell": {"a": 10.034}, "sites": [["Au", "8a", 0.125, 0.125, 0.125], ["Rh", "16d", 0.5, 0.5, 0.5], ["S", "32e", 0.2646, 0.2646, 0.2646]], "relaxed_in": "r²SCAN", "starting_structure": "a guess, made by putting other elements into another crystal's structure, and relaxing or resizing it with learned potentials"}, "values": {"mean_charges_e": {"Au": 0.27, "Rh": 0.61, "S": -0.37}, "mean_basin_volumes_Å3": {"Au": 23.6, "Rh": 14.0, "S": 18.7}}, "ground_state": {"method": "r²SCAN", "program": "our DFT code", "energy_above_hull_meV_per_atom": 70, "magnetic_order": "none"}, "run_times": {"this_property": ["Our DFT code, r²SCAN single point with Bader charges (14 atoms, 7×7×7 k-mesh): 22 s on 4 vCPUs (Intel Xeon)."]}}